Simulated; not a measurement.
{"material": "P-6m2 MoP(10-11) on P2₁2₁2₁ Ag₂GeO₃(011)", "family": "metals on semiconductors and insulators", "design": {"substrate": "Ag2GeO3", "film": "MoP", "fit": 1}, "method": "One abrupt interface between two stoichiometric slabs in vacuum, at 0 K, with the film strained to the substrate. Indices are on the axes of each space group's standard setting. Each crystal was relaxed beforehand in r²SCAN+rVV10 in VASP. The learned potential PET-MAD ranked its faces and endings, and with D3 chose the arrangement, and but for magnetic metals and some other magnets set the film's thinning and inner displacements and each slab's far face, which DFT holds as they are. r²SCAN+rVV10 in our DFT code (PAW, 480 eV, dipole correction) relaxed up to 6 Å on each side of the interface, and the same atoms of each slab alone, for up to three pairs of endings. The values are those of the pair with the highest work of separation less the cost of its two cuts, which is the potential's less what the bare slabs gain in DFT. Band edges are those of the unstrained bulk crystals in HSE06, plus any spin–orbit shift from r²SCAN in VASP, lined up by the atoms' potentials in each slab's middle, and followed to the interface along any field there.", "check_against_measurements": {"summary": "The barriers were compared with published measurements on 249 pairs, whatever face was measured and with a pair's two barriers related by its measured gap, and were 0.45 eV off for electrons and 0.53 for holes (root mean square), with the largest misses on wide gaps. Their differences between two substrates under one metal beat predicting none, though for electrons only narrowly without the gaps of over 5 eV, but those between two metals on one substrate didn't: they were 0.44 eV off against 0.38, though 70% of those measured at 0.2 eV or more had the right sign. The works were compared with those of 62 pairs, mostly from liquid drops on ceramics or glass and then raised by 28% (the median by which the solid metals' calculated surface energies exceed their liquids' measured surface tensions), and were 0.76 J/m² too high on average, most of all on nitrides, SiC and diamond, and their differences were worse than predicting none (1.04 against 0.54 J/m²). The dipole is unchecked. Where two metals' barriers were calculated to differ by 0.65 eV or more, the measured difference was typically a third of that, so a ranking of metals is the calculation's, and may not hold in real contacts. The 25 electron barriers that were calculated at 0.6 eV or less, with 1.5 eV or more for holes, were 0.5 eV too low on average. About a fifth of the library was added after this comparison: most of its magnets, ordered alloys and semimetals, every crystal of over 24 atoms, and those with Pr, Nd or a noble gas. Eleven electron barriers with those metals, seven of them Cr's, were then 0.77 eV off, or 0.43 without Cr on BN, which was 2.2 eV too low. Three more were stopped unfinished.", "properties": {"electron barrier": {"bar": "missed, with an error in a change of substrate of 0.63 eV, against a bar of 0.40 and 1.31 for predicting no change", "least_change_taken_as_resolved": "0.65 eV"}, "hole barrier": {"bar": "missed, with an error in a change of substrate of 0.80 eV, against a bar of 0.40 and 1.71 for predicting no change", "least_change_taken_as_resolved": "0.8 eV"}}, "failed": {"a barrier's change between two metals on one substrate": "an error of 0.44 eV, against a bar of 0.40 and 0.38 for predicting no change", "work of separation": "an error in a change of 1.04 J/m², against a bar of 0.45 and 0.54 for predicting no change"}}, "known_limit": "Against measurements of liquid metals on crystals with a gap, this method's works of separation did worse than predicting no change. They are those of ideal, clean faces, and can be many times the measured ones, above all on diamond, SiC and nitrides.", "warnings": ["Nothing tests how far the two crystals would react in time, or whether this interface could be grown. Other faces, endings or oxygen contents can give very different values."], "caution": "Some of these results are doubtful; see the notes after them.", "substrate": {"formula": "Ag2GeO3", "space_group": "P2_12_12_1", "lattice_lengths_A": [4.652, 6.931, 10.489], "face": "(011)", "cells_in_the_ending": 1, "outer_planes_before_relaxing": "Ag, AgO at 0.6 Å, O₂ at 1.1 Å, Ag at 1.4 Å (the cut goes through a plane of Ag₂, and leaves it partly filled, with Ag)", "on_the_relaxed_bare_face": "each element's outermost atom lies at a depth of 0.0 Å for Ag, 0.1 Å for O and 1.0 Å for Ge", "hse06_gap_eV": 1.24, "r2scan_rvv10_gap_without_spin_orbit_coupling_eV": 0.4, "spin_orbit_coupling_included": true, "bare_ionisation_energy_eV": 6.29, "bare_electron_affinity_eV": 5.05}, "film": {"formula": "MoP", "space_group": "P-6m2", "lattice_lengths_A": [3.229, 3.229, 3.18], "face": "(10-11)", "cells_in_the_ending": 1, "outer_planes_before_relaxing": "Mo, P at 0.4 Å, Mo at 2.1 Å, P at 2.5 Å", "on_the_relaxed_bare_face": "each element's outermost atom lies at a depth of 0.0 Å for Mo and 0.1 Å for P", "note": "The lattice lengths are the unstrained crystal's, and the bare levels the strained film's.", "bare_work_function_eV": 4.24}, "fit": "4 cells of MoP(10-11) on 1 of Ag₂GeO₃(011), with [11-2-3] along [100], in 58.5 Å² and 144 atoms; the film is strained by +4.2% and +2.6% in the plane and −1.5% along its normal", "values": {"electron_barrier_eV": -0.23, "hole_barrier_eV": 1.47, "work_of_separation_J_per_m2": 2.25, "shortest_distance_across_A": 2.09, "interface_dipole_eV": -0.59}, "standard_errors": {"work_of_separation_J_per_m2": 0.02, "electron_barrier_eV": 0.23, "hole_barrier_eV": 0.23, "interface_dipole_eV": 0.39, "shortest_distance_across_A": 0.04}, "definitions": {"electron_barrier_eV": "The substrate's conduction edge less the Fermi level.", "hole_barrier_eV": "The Fermi level less the substrate's valence edge.", "work_of_separation_J_per_m2": "The energy to part the interface into two relaxed slabs, with the film still strained.", "shortest_distance_across_A": "The shortest distance between an atom of the substrate and one of the film.", "interface_dipole_eV": "How far joining raises the film's levels against the substrate's, from where a common vacuum level puts them.", "standard_errors": "Rough allowances for tied endings, a field in a slab, charge in r²SCAN's bands or a semimetal's gap on the k-mesh. They aren't statistical, and leave out the method's own error."}, "search": ["the learned potential PET-MAD, with D3's dispersion, relaxed 96 placings of 3 pairs of endings, and has a work of separation of 2.30 J/m² for this one", "Ag₂GeO₃ ends, before relaxing and in one cell of its face, in Ag, AgO at 0.6 Å, O₂ at 1.1 Å, Ag at 1.4 Å (the cut goes through a plane of Ag₂, and leaves it partly filled, with Ag)", "MoP ends, before relaxing and in one cell of its face, in Mo, P at 0.4 Å, Mo at 2.1 Å, P at 2.5 Å"], "other_endings": ["in the same DFT with Ag₂GeO₃ ending in Ag, Ag at 0.5 Å, O at 1.2 Å, O₂ at 1.6 Å (the cut goes through a plane of Ag₂, and leaves it partly filled, with Ag), which ranks 0.06 J/m² behind: electron barrier −0.10 eV, hole barrier 1.34 eV, dipole +0.05 eV and work of separation 2.22 J/m², with a bare ionisation energy of 5.53 eV for Ag₂GeO₃ and Mo–O nearest across (its joined cell's furthest atom, of Ag, moved 3.21 Å; less sure, for charge in r²SCAN's own bands, a negative barrier, a rearranged joined cell and a rearranged bare slab)", "in the same DFT with Ag₂GeO₃ ending in Ag, Ag at 0.5 Å, O at 1.2 Å, O₂ at 1.6 Å (the cut goes through a plane of Ag₂, and leaves it partly filled, with Ag), which ranks 0.31 J/m² behind: electron barrier −0.03 eV, hole barrier 1.27 eV, dipole +0.00 eV and work of separation 1.96 J/m², with a bare ionisation energy of 5.50 eV for Ag₂GeO₃ and Mo–O nearest across (its joined cell's furthest atom, of Ag, moved 1.32 Å; less sure, for charge in r²SCAN's own bands, a negative barrier and a rearranged joined cell)", "another pair of endings ties with the first, in this ranking or in the potential's alone, so its values could have come first"], "bonding": "shortest distance across 2.09 Å (Mo–O, the film's atom first); contacts within 1.17 times their covalent radii and 0.7 Å of both atoms' shortest: Mo–O 6.8 per nm² at 2.09–2.24 Å, P–Ag 6.8 per nm² at 2.41–2.78 Å, Mo–Ag 5.1 per nm² at 2.76–3.06 Å", "structure": {"cell_A": [[4.652, 0.0, 0.0], [0.0, 12.572, 0.0], [0.0, 0.0, 48.0]], "symbols": "Ag Ag O O O Ag Ge O Ag O Ge O O Ge O Ag O Ge Ag O O O Ag Ag Ag Ag O O O Ag Ge O Ag O Ge O O Ge O Ag O Ge Ag O O O Ag Ag Ag Ag O O O Ag Ge O Ag O Ge O O Ge O Ag O Ge Ag O O O Ag Ag Ag Ag O O O Ag Ge O Ag O Ge O O Ge O Ag O Ge Ag O O O Ag Ag P Mo P Mo P Mo P Mo P Mo P Mo P Mo P Mo P Mo P Mo P Mo P Mo P Mo P Mo P Mo P Mo P Mo P Mo P Mo P Mo P Mo P Mo P Mo P Mo", "substrate_atoms": 96, "positions_from_the_learned_potential_A": [[0.37, 7.54, 6.9], [4.45, 2.34, 7.01], [4.19, 12.02, 6.99], [1.03, 9.47, 7.1], [0.35, 5.51, 7.09], [2.63, 0.51, 7.8], [0.16, 10.71, 7.92], [3.23, 3.9, 8.33], [2.47, 7.94, 8.42], [1.3, 1.93, 8.64], [4.41, 5.2, 8.67], [1.28, 11.47, 9.12], [3.65, 9.9, 9.06], [2.09, 3.23, 9.5], [3.69, 6.48, 9.64], [4.49, 0.91, 10.04], [0.92, 4.5, 9.85], [2.45, 10.63, 10.16], [0.42, 7.95, 10.49], [2.88, 2.67, 10.93], [3.24, 11.9, 11.07], [1.73, 9.46, 11.2], [2.41, 6.06, 11.52], [1.9, 0.74, 12.01], [4.23, 3.88, 12.04], [0.09, 11.12, 12.5], [3.96, 7.63, 12.73], [0.93, 5.25, 13.06], [0.69, 2.04, 13.19], [2.75, 9.23, 13.46], [0.11, 6.58, 13.85], [3.37, 0.17, 14.11], [2.24, 3.74, 14.16], [1.4, 10.7, 14.33], [4.55, 1.42, 14.6], [1.29, 7.52, 14.81], [3.61, 5.85, 15.02], [2.22, 11.95, 15.24], [3.72, 2.67, 15.51], [4.56, 9.64, 15.67], [1.04, 0.63, 15.72], [2.43, 6.79, 15.98], [0.42, 4.15, 16.37], [3.01, 11.34, 16.65], [3.25, 8.12, 16.77], [1.64, 5.74, 17.1], [2.41, 2.25, 17.33], [1.9, 9.49, 17.79], [4.23, 0.06, 17.83], [0.09, 7.3, 18.28], [3.96, 3.81, 18.52], [0.93, 1.43, 18.85], [0.69, 10.79, 18.97], [2.75, 5.41, 19.24], [0.11, 2.76, 19.64], [3.37, 8.92, 19.89], [2.24, 12.49, 19.95], [1.4, 6.88, 20.11], [4.55, 10.17, 20.38], [1.29, 3.7, 20.6], [3.61, 2.03, 20.8], [2.22, 8.13, 21.02], [3.72, 11.42, 21.29], [4.56, 5.81, 21.46], [1.04, 9.38, 21.51], [2.43, 2.97, 21.76], [0.42, 0.33, 22.16], [3.01, 7.51, 22.43], [3.25, 4.3, 22.55], [1.64, 1.92, 22.88], [2.41, 11.0, 23.12], [1.9, 5.67, 23.58], [4.23, 8.81, 23.61], [0.15, 3.51, 24.1], [3.86, 12.55, 24.39], [0.84, 10.21, 24.73], [0.8, 7.05, 24.71], [2.75, 1.71, 24.99], [0.06, 11.55, 25.51], [3.55, 5.19, 25.73], [2.28, 8.85, 25.68], [1.59, 3.24, 26.05], [0.02, 6.51, 26.13], [1.27, 12.54, 26.36], [3.64, 10.98, 26.87], [2.39, 4.54, 26.91], [3.78, 7.79, 26.9], [4.56, 2.18, 27.04], [1.2, 5.81, 27.3], [2.46, 12.1, 27.58], [4.48, 9.21, 28.58], [3.28, 4.04, 28.33], [3.16, 0.96, 28.28], [1.65, 11.61, 29.07], [2.1, 7.65, 28.43], [1.6, 2.65, 29.12], [2.63, 9.7, 41.1], [0.35, 8.77, 40.62], [0.34, 10.57, 39.02], [2.65, 9.68, 38.66], [2.66, 11.46, 36.96], [0.34, 10.56, 36.6], [3.85, 9.22, 34.91], [2.69, 11.46, 34.55], [1.56, 10.11, 32.86], [3.9, 9.19, 32.5], [3.99, 10.88, 30.69], [2.7, 0.34, 30.44], [1.46, 6.55, 41.1], [3.84, 5.62, 40.62], [3.83, 7.42, 39.02], [1.48, 6.53, 38.66], [1.5, 8.32, 36.96], [3.83, 7.42, 36.6], [2.68, 6.06, 34.91], [1.54, 8.31, 34.56], [0.38, 6.96, 32.9], [2.72, 6.05, 32.51], [2.68, 7.83, 30.79], [1.64, 10.09, 30.51], [0.3, 3.41, 41.1], [2.68, 2.48, 40.62], [2.67, 4.28, 39.02], [0.32, 3.39, 38.66], [0.33, 5.18, 36.96], [2.67, 4.28, 36.6], [1.5, 2.92, 34.87], [0.36, 5.15, 34.55], [3.81, 3.83, 32.82], [1.48, 2.94, 32.45], [1.49, 4.84, 30.73], [0.33, 6.97, 30.62], [3.79, 0.27, 41.1], [1.51, 11.91, 40.62], [1.5, 1.14, 39.02], [3.81, 0.25, 38.66], [3.82, 2.04, 36.96], [1.51, 1.13, 36.6], [0.35, 12.36, 34.87], [3.83, 2.02, 34.52], [2.66, 0.67, 32.79], [0.39, 12.34, 32.44], [0.17, 1.59, 30.72], [3.87, 4.0, 30.44]], "relaxed_positions_A": [[0.37, 7.54, 6.9], [4.45, 2.34, 7.01], [4.19, 12.02, 6.99], [1.03, 9.47, 7.1], [0.35, 5.51, 7.09], [2.63, 0.51, 7.8], [0.16, 10.71, 7.92], [3.23, 3.9, 8.33], [2.47, 7.94, 8.42], [1.3, 1.93, 8.64], [4.41, 5.2, 8.67], [1.28, 11.47, 9.12], [3.65, 9.9, 9.06], [2.09, 3.23, 9.5], [3.69, 6.48, 9.64], [4.49, 0.91, 10.04], [0.92, 4.5, 9.85], [2.45, 10.63, 10.16], [0.42, 7.95, 10.49], [2.88, 2.67, 10.93], [3.24, 11.9, 11.07], [1.73, 9.46, 11.2], [2.41, 6.06, 11.52], [1.9, 0.74, 12.01], [4.23, 3.88, 12.04], [0.09, 11.12, 12.5], [3.96, 7.63, 12.73], [0.93, 5.25, 13.06], [0.69, 2.04, 13.19], [2.75, 9.23, 13.46], [0.11, 6.58, 13.85], [3.37, 0.17, 14.11], [2.24, 3.74, 14.16], [1.4, 10.7, 14.33], [4.55, 1.42, 14.6], [1.29, 7.52, 14.81], [3.61, 5.85, 15.02], [2.22, 11.95, 15.24], [3.72, 2.67, 15.51], [4.56, 9.64, 15.67], [1.04, 0.63, 15.72], [2.43, 6.79, 15.98], [0.42, 4.15, 16.37], [3.01, 11.34, 16.65], [3.25, 8.12, 16.77], [1.64, 5.74, 17.1], [2.41, 2.25, 17.33], [1.9, 9.49, 17.79], [4.23, 0.06, 17.83], [0.09, 7.3, 18.28], [3.96, 3.81, 18.52], [0.93, 1.43, 18.85], [0.69, 10.79, 18.97], [2.75, 5.41, 19.24], [0.11, 2.76, 19.64], [3.37, 8.92, 19.89], [2.24, 12.49, 19.95], [1.4, 6.88, 20.11], [4.55, 10.17, 20.38], [1.29, 3.7, 20.6], [3.61, 2.03, 20.8], [2.22, 8.13, 21.02], [3.72, 11.42, 21.29], [4.56, 5.81, 21.46], [1.04, 9.38, 21.51], [2.43, 2.97, 21.76], [0.42, 0.33, 22.16], [3.01, 7.51, 22.43], [3.25, 4.3, 22.55], [1.64, 1.92, 22.88], [2.41, 11.0, 23.12], [1.9, 5.67, 23.58], [4.23, 8.81, 23.61], [0.15, 3.51, 24.11], [3.86, 12.54, 24.37], [0.85, 10.22, 24.73], [0.82, 7.07, 24.7], [2.73, 1.7, 24.95], [0.05, 11.55, 25.5], [3.58, 5.17, 25.73], [2.28, 8.85, 25.68], [1.61, 3.23, 26.08], [0.03, 6.52, 26.12], [1.25, 12.56, 26.37], [3.63, 10.99, 26.86], [2.41, 4.55, 26.91], [3.79, 7.81, 26.88], [4.52, 2.17, 26.98], [1.23, 5.83, 27.29], [2.45, 12.11, 27.57], [4.52, 9.2, 28.57], [3.31, 4.05, 28.34], [3.17, 0.96, 28.31], [1.69, 11.59, 29.07], [2.13, 7.66, 28.45], [1.57, 2.65, 29.05], [2.59, 9.72, 41.11], [0.31, 8.79, 40.62], [0.3, 10.59, 39.03], [2.61, 9.7, 38.66], [2.62, 11.49, 36.97], [0.31, 10.59, 36.6], [3.82, 9.24, 34.91], [2.67, 11.48, 34.55], [1.54, 10.11, 32.88], [3.88, 9.19, 32.51], [3.97, 10.9, 30.71], [2.71, 0.37, 30.42], [1.43, 6.58, 41.11], [3.8, 5.65, 40.62], [3.79, 7.45, 39.03], [1.44, 6.56, 38.66], [1.46, 8.35, 36.97], [3.79, 7.44, 36.6], [2.66, 6.08, 34.92], [1.52, 8.33, 34.57], [0.38, 6.97, 32.91], [2.71, 6.07, 32.52], [2.7, 7.84, 30.8], [1.63, 10.07, 30.5], [0.26, 3.43, 41.11], [2.64, 2.5, 40.62], [2.63, 4.3, 39.03], [0.28, 3.41, 38.66], [0.29, 5.2, 36.97], [2.63, 4.3, 36.6], [1.48, 2.94, 34.88], [0.34, 5.16, 34.56], [3.8, 3.84, 32.81], [1.48, 2.96, 32.46], [1.49, 4.84, 30.74], [0.36, 6.98, 30.6], [3.75, 0.29, 41.11], [1.48, 11.93, 40.62], [1.47, 1.16, 39.03], [3.77, 0.27, 38.66], [3.78, 2.06, 36.97], [1.47, 1.16, 36.6], [0.32, 12.38, 34.88], [3.82, 2.04, 34.52], [2.64, 0.7, 32.81], [0.36, 12.36, 32.46], [0.21, 1.6, 30.73], [3.9, 3.99, 30.4]], "largest_force_eV_per_A": 0.035}, "notes_on_the_results": {"warnings": ["Ag₂GeO₃'s bare levels, and so the dipole, are those of its partly filled plane, and may be far from a real surface's. So may the line-up, where the crystals hardly bond.", "The Fermi level has reached r²SCAN's own conduction band, whose carriers hold it back, so the barriers are less sure. The edges are read just behind the relaxed atoms.", "A negative barrier's size isn't reliable, since the edges were corrected after the charge had settled, and the k-mesh misses the band's extremum. It means that there is little or no barrier, and that the other is about the gap."]}, "run_times": ["structure search with the learned potential PET-MAD and D3 (144 atoms): 618 s on 16 vCPUs (AMD EPYC).", "r²SCAN+rVV10 potentials and edges of a bulk crystal in our DFT code (24 atoms): 10 s on 16 vCPUs (AMD EPYC).", "HSE06 band edges of a bulk crystal in our DFT code (24 atoms): 21 s on 60 vCPUs (AMD EPYC).", "r²SCAN+rVV10 relaxation of a slab in our DFT code, 7 runs (48 to 144 atoms): 57 to 937 s each on 16 vCPUs (AMD EPYC).", "r²SCAN+rVV10 single point of a slab in our DFT code, 3 runs (144 atoms): 206 to 274 s each on 60 vCPUs (AMD EPYC, Intel Xeon).", "r²SCAN+rVV10 single point of a slab in our DFT code, 4 runs (48 to 96 atoms): 39 to 327 s each on 16 vCPUs (AMD EPYC, Intel Xeon)."]}